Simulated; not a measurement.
{"material": "C2/m Y₂Si₂O₇(110) on R-3m YOF(0001)", "family": "junctions of semiconductors and insulators", "design": {"substrate": "YOF", "film": "Y2Si2O7", "fit": 1}, "method": "One abrupt interface between two stoichiometric slabs in vacuum, at 0 K, with the film strained to the substrate. Indices are on the axes of each space group's standard setting. Each crystal was relaxed beforehand in r²SCAN+rVV10 in VASP. The learned potential PET-MAD ranked its faces and endings, and with D3 chose the arrangement, and but for magnetic metals and some other magnets set the film's thinning and inner displacements and each slab's far face, which DFT holds as they are. r²SCAN+rVV10 in our DFT code (PAW, 480 eV, dipole correction) relaxed up to 6 Å on each side of the interface, and the same atoms of each slab alone, for up to three pairs of endings. The values are those of the pair with the highest work of separation less the cost of its two cuts, which is the potential's less what the bare slabs gain in DFT. Band edges are those of the unstrained bulk crystals in HSE06, plus any spin–orbit shift from r²SCAN in VASP, lined up by the atoms' potentials in each slab's middle, and followed to the interface along any field there.", "check_against_measurements": {"summary": "The valence offsets were compared with published measurements on 103 pairs, whatever face was measured, and the conduction offsets on 40, many of them derived from measured gaps. They were 0.91 and 0.93 eV off (root mean square). Half of the valence offsets were within 0.38 eV, but 19 missed by over 1 eV, and the worst by 3.9 eV. Sorted afterwards, those with a face that is said to be made neutral by a partly filled plane, or with a warning of a field, did no better than predicting no change, and those with a gap of over 6 eV were about 1.2 eV off. The work and the dipole are unchecked. About a fifth of the library was added after this comparison: most of its magnets, ordered alloys and semimetals, every crystal of over 24 atoms, and those with Pr, Nd or a noble gas.", "properties": {"valence offset": {"bar": "missed, with a mean error in a change of 0.92 eV, against a bar of 0.35 and 1.76 for predicting no change", "least_change_taken_as_resolved": "0.95 eV"}, "conduction offset": {"bar": "missed, with a mean error in a change of 0.70 eV, against a bar of 0.35 and 1.42 for predicting no change", "least_change_taken_as_resolved": "0.95 eV"}}}, "known_limit": "Our DFT code often warns that a k-mesh, which is shifted off Γ, lacks the crystal's symmetry. For 107 bulk crystals with that warning, the HSE06 gaps were within 0.1 eV of VASP's. Its effect on the slabs is untested.", "warnings": ["Nothing tests how far the two crystals would react in time, or whether this interface could be grown. Other faces, endings or oxygen contents can give very different values."], "caution": "Some of these results are doubtful; see the notes after them.", "substrate": {"formula": "YOF", "space_group": "R-3m", "lattice_lengths_A": [3.786, 3.786, 18.832], "face": "(0001)", "cells_in_the_ending": 1, "outer_planes_before_relaxing": "F, Y at 1.0 Å, O at 1.6 Å", "on_the_relaxed_bare_face": "each element's outermost atom lies at a depth of 0.0 Å for F, 1.1 Å for Y and 1.6 Å for O", "hse06_gap_eV": 6.66, "r2scan_rvv10_gap_without_spin_orbit_coupling_eV": 5.47, "spin_orbit_coupling_included": true, "bare_ionisation_energy_eV": 7.53, "bare_electron_affinity_eV": 0.88}, "film": {"formula": "Y2Si2O7", "space_group": "C2/m", "lattice_lengths_A": [6.876, 8.965, 4.718], "face": "(110)", "cells_in_the_ending": 1, "outer_planes_before_relaxing": "O₂, Y at 0.4 Å, Si at 0.9 Å, O at 1.6 Å", "on_the_relaxed_bare_face": "each element's outermost atom lies at a depth of 0.0 Å for O, 0.7 Å for Y and 1.0 Å for Si", "note": "The lattice lengths are the unstrained crystal's, and the bare levels the strained film's.", "hse06_gap_eV": 6.62, "r2scan_rvv10_gap_without_spin_orbit_coupling_eV": 5.37, "spin_orbit_coupling_included": true, "bare_ionisation_energy_eV": 7.71, "bare_electron_affinity_eV": 1.09}, "fit": "3 cells of Y₂Si₂O₇(110) on 6 of YOF(0001), with [1-1-2] along [1-210], in 74.5 Å² and 240 atoms; the film is strained by −2.6% and −3.6% in the plane and +2.8% along its normal", "values": {"valence_offset_eV": -0.25, "conduction_offset_eV": -0.29, "work_of_separation_J_per_m2": 1.16, "shortest_distance_across_A": 2.18, "interface_dipole_eV": -0.07, "alignment": "staggered (type II), with the lower conduction edge in Y₂Si₂O₇ and the higher valence edge in YOF"}, "standard_errors": {}, "definitions": {"valence_offset_eV": "The film's valence edge less the substrate's.", "conduction_offset_eV": "The film's conduction edge less the substrate's.", "work_of_separation_J_per_m2": "The energy to part the interface into two relaxed slabs, with the film still strained.", "shortest_distance_across_A": "The shortest distance between an atom of the substrate and one of the film.", "interface_dipole_eV": "How far joining raises the film's levels against the substrate's, from where a common vacuum level puts them."}, "search": ["the learned potential PET-MAD, with D3's dispersion, relaxed 32 placings, and has a work of separation of 1.20 J/m² for this one", "YOF ends, before relaxing and in one cell of its face, in F, Y at 1.0 Å, O at 1.6 Å", "Y₂Si₂O₇ ends, before relaxing and in one cell of its face, in O₂, Y at 0.4 Å, Si at 0.9 Å, O at 1.6 Å"], "other_endings": [], "bonding": "shortest distance across 2.18 Å (Y–F, the film's atom first); contacts within 1.17 times their covalent radii and 0.7 Å of both atoms' shortest: Y–F 6.7 per nm² at 2.18–2.43 Å, O–Y 6.7 per nm² at 2.39–2.71 Å", "structure": {"cell_A": [[-7.572, 0.0, 0.0], [1.893, -9.836, 0.0], [0.0, 0.0, 53.76]], "symbols": "F Y O O Y F F Y O O Y F F Y O O Y F F Y O O Y F F Y O O Y F F Y O O Y F F Y O O Y F F Y O O Y F F Y O O Y F F Y O O Y F F Y O O Y F F Y O O Y F F Y O O Y F F Y O O Y F F Y O O Y F F Y O O Y F F Y O O Y F F Y O O Y F O O Y Si O O O Si Y O O O O Y Si O O O Si Y O O O O Y Si O O O Si Y O O O O Y Si O O O Si Y O O O O Y Si O O O Si Y O O O O Y Si O O O Si Y O O O O Y Si O O O Si Y O O O O Y Si O O O Si Y O O O O Y Si O O O Si Y O O O O Y Si O O O Si Y O O O O Y Si O O O Si Y O O O O Y Si O O O Si Y O O", "substrate_atoms": 108, "positions_from_the_learned_potential_A": [[-1.89, -5.46, 6.87], [-3.79, -4.37, 7.94], [-3.78, -6.56, 8.51], [-3.79, -4.37, 10.19], [-5.68, -3.28, 10.75], [-1.89, -5.46, 11.81], [-1.89, -3.28, 13.17], [-1.89, -5.46, 14.22], [-3.79, -4.37, 14.77], [-1.89, -5.46, 16.49], [-3.79, -4.37, 17.04], [-3.79, -6.56, 18.09], [-3.77, -4.4, 19.46], [-5.7, -3.3, 20.49], [-1.88, -5.47, 21.11], [-1.87, -3.18, 22.75], [-1.89, -5.52, 23.35], [-3.3, -4.1, 24.67], [-3.78, -2.18, 6.87], [-5.68, -1.09, 7.94], [-5.68, -3.28, 8.51], [-5.68, -1.09, 10.19], [1.89, -9.84, 10.75], [-3.79, -2.19, 11.81], [-3.79, -0.0, 13.17], [-3.79, -2.19, 14.22], [-5.68, -1.09, 14.77], [-3.79, -2.19, 16.49], [-5.68, -1.09, 17.04], [-5.68, -3.28, 18.09], [-5.68, -1.06, 19.47], [-0.01, -0.02, 20.55], [-3.82, -2.23, 21.01], [-3.78, -0.07, 22.69], [-3.81, -2.24, 23.23], [-5.72, -0.99, 24.45], [-5.68, -5.46, 6.87], [0.0, -4.37, 7.94], [0.0, -6.56, 8.51], [0.0, -4.37, 10.19], [-1.89, -3.28, 10.75], [-5.68, -5.46, 11.81], [-5.68, -3.28, 13.17], [-5.68, -5.46, 14.22], [0.0, -4.37, 14.77], [-5.68, -5.46, 16.49], [-0.0, -4.37, 17.04], [0.0, -6.56, 18.09], [-0.01, -4.38, 19.46], [-1.87, -3.28, 20.51], [-5.69, -5.45, 21.09], [-5.69, -3.32, 22.88], [-5.72, -5.46, 23.44], [-0.26, -4.35, 24.55], [0.0, -2.18, 6.87], [-1.89, -1.09, 7.94], [-1.89, -3.28, 8.51], [-1.89, -1.09, 10.19], [-1.89, -9.84, 10.75], [0.0, -2.19, 11.81], [-0.0, -0.0, 13.17], [0.0, -2.19, 14.22], [-1.89, -1.09, 14.77], [-0.0, -2.19, 16.49], [-1.89, -1.09, 17.04], [-1.89, -3.28, 18.09], [-1.89, -1.09, 19.5], [-1.9, -9.83, 20.49], [0.04, -2.2, 21.08], [-0.07, -0.07, 22.86], [0.02, -2.22, 23.43], [-3.14, -1.02, 24.96], [0.0, -8.74, 6.87], [-1.89, -7.65, 7.94], [-1.89, -9.84, 8.51], [-1.89, -7.65, 10.19], [-3.79, -6.56, 10.75], [0.0, -8.74, 11.81], [-0.0, -6.56, 13.17], [-0.0, -8.74, 14.22], [-1.89, -7.65, 14.77], [-0.0, -8.74, 16.49], [-1.89, -7.65, 17.04], [-1.89, -9.84, 18.09], [-1.9, -7.65, 19.49], [-3.81, -6.53, 20.53], [0.01, -8.73, 21.1], [0.06, -6.54, 22.82], [-0.02, -8.76, 23.37], [-1.85, -7.71, 24.06], [-3.78, -8.74, 6.87], [-5.68, -7.65, 7.94], [-5.68, -9.84, 8.51], [-5.68, -7.65, 10.19], [-0.0, -6.56, 10.75], [-3.79, -8.74, 11.81], [-3.79, -6.56, 13.17], [-3.79, -8.74, 14.22], [-5.68, -7.65, 14.77], [-3.79, -8.74, 16.49], [-5.68, -7.65, 17.04], [-5.68, -9.84, 18.09], [-5.67, -7.65, 19.49], [0.02, -6.56, 20.53], [-3.81, -8.72, 21.12], [-3.83, -6.46, 22.84], [-3.74, -8.74, 23.33], [-5.61, -7.65, 24.3], [-1.59, -6.89, 46.62], [-5.28, -7.59, 46.89], [-5.37, -5.58, 46.19], [-1.09, -5.56, 45.89], [0.35, -5.7, 45.11], [-2.12, -5.22, 44.63], [-4.64, -5.82, 44.16], [-0.04, -8.85, 43.45], [0.94, -5.69, 42.97], [-5.95, -3.61, 42.62], [-0.02, -7.59, 42.44], [-0.5, -5.2, 41.23], [-5.24, -5.89, 41.23], [-1.48, -7.11, 40.77], [-0.44, -3.87, 40.31], [-6.57, -3.72, 39.59], [-5.95, -7.25, 39.11], [-0.92, -7.51, 38.62], [0.53, -7.35, 37.9], [-6.01, -4.12, 37.45], [-2.24, -5.33, 36.98], [0.59, -6.03, 36.98], [0.13, -3.66, 35.7], [-4.6, -4.36, 35.7], [-0.84, -5.57, 35.23], [-4.22, -5.61, 34.78], [0.38, -8.74, 34.06], [-5.32, -5.72, 33.58], [-0.28, -5.97, 33.09], [-6.41, -5.82, 32.37], [-2.22, -5.86, 31.91], [-6.03, -7.08, 31.45], [-6.35, -4.5, 31.45], [-3.73, -5.33, 30.43], [-0.95, -6.15, 29.96], [-0.23, -4.08, 29.64], [-0.47, -7.46, 29.14], [1.0, -7.24, 28.5], [-5.1, -4.52, 28.43], [0.19, -4.1, 27.44], [-5.82, -4.22, 26.96], [-5.61, -7.57, 26.53], [-5.67, -5.47, 25.91], [-2.01, -6.06, 26.04], [-4.74, -3.61, 46.62], [-0.86, -4.31, 46.89], [-0.95, -2.31, 46.19], [-4.25, -2.28, 45.89], [-2.8, -2.43, 45.11], [-5.28, -1.94, 44.63], [-0.23, -2.54, 44.16], [-3.19, -5.57, 43.45], [-2.21, -2.41, 42.97], [-1.53, -0.33, 42.62], [-3.18, -4.32, 42.44], [-3.66, -1.92, 41.23], [-0.82, -2.61, 41.23], [-4.63, -3.83, 40.77], [-3.59, -0.59, 40.31], [-2.15, -0.44, 39.59], [-1.53, -3.97, 39.11], [-4.07, -4.23, 38.62], [-2.63, -4.08, 37.9], [-1.59, -0.84, 37.45], [-5.4, -2.06, 36.98], [-2.56, -2.75, 36.98], [-3.02, -0.38, 35.7], [-0.19, -1.08, 35.7], [-4.0, -2.29, 35.23], [0.19, -2.34, 34.78], [-2.78, -5.46, 34.06], [-0.9, -2.44, 33.58], [-3.44, -2.7, 33.09], [-1.99, -2.54, 32.37], [-5.37, -2.59, 31.91], [-1.61, -3.8, 31.45], [-1.93, -1.22, 31.45], [-6.89, -2.1, 29.98], [-4.05, -2.78, 30.14], [-3.3, -0.76, 29.68], [-3.77, -4.14, 29.33], [-2.38, -3.96, 28.51], [-0.0, -0.58, 27.74], [-2.6, -1.08, 27.52], [-1.25, -0.74, 26.63], [-1.75, -3.91, 26.39], [-0.85, -1.97, 25.65], [-5.17, -2.88, 26.4], [-0.32, -0.33, 46.62], [-4.02, -1.03, 46.89], [-2.21, -8.86, 46.19], [-5.51, -8.83, 45.89], [-4.07, -8.98, 45.11], [1.03, -8.49, 44.63], [-1.49, -9.1, 44.16], [-6.35, -2.29, 43.45], [-3.48, -8.97, 42.97], [-2.79, -6.89, 42.62], [-6.33, -1.04, 42.44], [-4.92, -8.47, 41.23], [-2.08, -9.17, 41.23], [-0.21, -0.55, 40.77], [-4.86, -7.15, 40.31], [-3.41, -7.0, 39.59], [-4.69, -0.69, 39.11], [-7.23, -0.95, 38.62], [-5.78, -0.8, 37.9], [-2.85, -7.4, 37.45], [0.91, -8.61, 36.98], [-3.82, -9.31, 36.98], [-4.29, -6.94, 35.7], [-1.45, -7.63, 35.7], [-5.26, -8.85, 35.23], [-1.07, -8.89, 34.78], [-5.93, -2.18, 34.06], [-2.16, -8.99, 33.58], [-4.7, -9.25, 33.09], [-3.26, -9.1, 32.37], [0.94, -9.14, 31.91], [-4.76, -0.52, 31.45], [-3.19, -7.77, 31.45], [-0.49, -8.69, 30.2], [-5.27, -9.35, 30.14], [-4.64, -7.23, 29.78], [-6.72, -0.72, 29.16], [-5.21, -0.46, 28.62], [-1.48, -7.91, 27.9], [-3.87, -6.92, 27.8], [-2.6, -7.3, 26.86], [-4.7, -0.82, 26.49], [-3.37, -8.49, 25.98], [0.59, -9.17, 25.84]], "relaxed_positions_A": [[-1.89, -5.46, 6.87], [-3.79, -4.37, 7.94], [-3.78, -6.56, 8.51], [-3.79, -4.37, 10.19], [-5.68, -3.28, 10.75], [-1.89, -5.46, 11.81], [-1.89, -3.28, 13.17], [-1.89, -5.46, 14.22], [-3.79, -4.37, 14.77], [-1.89, -5.46, 16.49], [-3.79, -4.37, 17.04], [-3.79, -6.56, 18.09], [-3.77, -4.4, 19.44], [-5.7, -3.3, 20.47], [-1.87, -5.47, 21.09], [-1.87, -3.18, 22.72], [-1.88, -5.52, 23.34], [-3.3, -4.09, 24.63], [-3.78, -2.18, 6.87], [-5.68, -1.09, 7.94], [-5.68, -3.28, 8.51], [-5.68, -1.09, 10.19], [1.89, -9.84, 10.75], [-3.79, -2.19, 11.81], [-3.79, 0.0, 13.17], [-3.79, -2.19, 14.22], [-5.68, -1.09, 14.77], [-3.79, -2.19, 16.49], [-5.68, -1.09, 17.04], [-5.68, -3.28, 18.09], [-5.69, -1.06, 19.45], [-0.0, -0.01, 20.53], [-3.82, -2.23, 20.98], [-3.77, -0.07, 22.66], [-3.81, -2.24, 23.21], [-5.72, -0.98, 24.42], [-5.68, -5.46, 6.87], [0.0, -4.37, 7.94], [0.0, -6.56, 8.51], [0.0, -4.37, 10.19], [-1.89, -3.28, 10.75], [-5.68, -5.46, 11.81], [-5.68, -3.28, 13.17], [-5.68, -5.46, 14.22], [0.0, -4.37, 14.77], [-5.68, -5.46, 16.49], [0.0, -4.37, 17.04], [0.0, -6.56, 18.09], [-0.01, -4.38, 19.44], [-1.87, -3.28, 20.49], [-5.69, -5.45, 21.06], [-5.69, -3.32, 22.85], [-5.71, -5.46, 23.43], [-0.26, -4.34, 24.51], [0.0, -2.18, 6.87], [-1.89, -1.09, 7.94], [-1.89, -3.28, 8.51], [-1.89, -1.09, 10.19], [-1.89, -9.84, 10.75], [0.0, -2.19, 11.81], [0.0, 0.0, 13.17], [0.0, -2.19, 14.22], [-1.89, -1.09, 14.77], [0.0, -2.19, 16.49], [-1.89, -1.09, 17.04], [-1.89, -3.28, 18.09], [-1.88, -1.09, 19.47], [-1.89, -9.83, 20.47], [0.05, -2.2, 21.05], [-0.06, -0.07, 22.82], [0.02, -2.22, 23.4], [-3.16, -1.04, 24.94], [0.0, -8.74, 6.87], [-1.89, -7.65, 7.94], [-1.89, -9.84, 8.51], [-1.89, -7.65, 10.19], [-3.79, -6.56, 10.75], [0.0, -8.74, 11.81], [0.0, -6.56, 13.17], [0.0, -8.74, 14.22], [-1.89, -7.65, 14.77], [0.0, -8.74, 16.49], [-1.89, -7.65, 17.04], [-1.89, -9.84, 18.09], [-1.9, -7.65, 19.46], [-3.8, -6.53, 20.52], [0.01, -8.73, 21.07], [0.07, -6.54, 22.8], [-0.01, -8.76, 23.35], [-1.84, -7.71, 24.0], [-3.78, -8.74, 6.87], [-5.68, -7.65, 7.94], [-5.68, -9.84, 8.51], [-5.68, -7.65, 10.19], [-0.0, -6.56, 10.75], [-3.79, -8.74, 11.81], [-3.79, -6.56, 13.17], [-3.79, -8.74, 14.22], [-5.68, -7.65, 14.77], [-3.79, -8.74, 16.49], [-5.68, -7.65, 17.04], [-5.68, -9.84, 18.09], [-5.67, -7.65, 19.46], [0.02, -6.56, 20.51], [-3.8, -8.72, 21.1], [-3.82, -6.45, 22.81], [-3.73, -8.74, 23.31], [-5.6, -7.65, 24.27], [-1.6, -6.89, 46.58], [-5.29, -7.59, 46.85], [-5.38, -5.59, 46.15], [-1.11, -5.56, 45.85], [0.34, -5.71, 45.07], [-2.14, -5.22, 44.59], [-4.66, -5.82, 44.12], [-0.05, -8.85, 43.41], [0.93, -5.7, 42.92], [-5.96, -3.61, 42.57], [-0.03, -7.6, 42.39], [-0.52, -5.2, 41.19], [-5.25, -5.9, 41.19], [-1.49, -7.11, 40.73], [-0.45, -3.88, 40.27], [-6.58, -3.72, 39.55], [-5.97, -7.26, 39.07], [-0.93, -7.51, 38.58], [0.51, -7.36, 37.86], [-6.02, -4.13, 37.4], [-2.26, -5.34, 36.94], [0.58, -6.04, 36.94], [0.12, -3.67, 35.66], [-4.62, -4.36, 35.66], [-0.86, -5.57, 35.19], [-4.24, -5.62, 34.74], [0.36, -8.74, 34.02], [-5.33, -5.72, 33.54], [-0.3, -5.98, 33.05], [-6.42, -5.82, 32.33], [-2.23, -5.87, 31.87], [-6.04, -7.08, 31.41], [-6.36, -4.5, 31.41], [-3.74, -5.33, 30.38], [-0.97, -6.16, 29.91], [-0.24, -4.09, 29.6], [-0.48, -7.46, 29.09], [0.99, -7.23, 28.45], [-5.11, -4.53, 28.39], [0.17, -4.11, 27.4], [-5.84, -4.23, 26.92], [-5.62, -7.59, 26.5], [-5.69, -5.48, 25.87], [-2.02, -6.05, 25.99], [-4.76, -3.62, 46.58], [-0.87, -4.32, 46.85], [-0.96, -2.31, 46.15], [-4.26, -2.28, 45.85], [-2.82, -2.43, 45.07], [-5.29, -1.94, 44.59], [-0.24, -2.55, 44.12], [-3.21, -5.58, 43.41], [-2.23, -2.42, 42.92], [-1.55, -0.33, 42.57], [-3.19, -4.32, 42.39], [-3.67, -1.92, 41.19], [-0.84, -2.62, 41.19], [-4.64, -3.83, 40.73], [-3.61, -0.6, 40.27], [-2.16, -0.44, 39.55], [-1.55, -3.98, 39.07], [-4.09, -4.24, 38.58], [-2.64, -4.08, 37.86], [-1.61, -0.85, 37.4], [-5.41, -2.06, 36.94], [-2.58, -2.76, 36.94], [-3.04, -0.39, 35.66], [-0.2, -1.08, 35.66], [-4.01, -2.3, 35.19], [0.18, -2.34, 34.74], [-2.79, -5.47, 34.02], [-0.92, -2.44, 33.54], [-3.45, -2.7, 33.05], [-2.01, -2.55, 32.33], [-5.39, -2.59, 31.87], [-1.62, -3.8, 31.41], [-1.94, -1.22, 31.41], [-6.92, -2.1, 29.9], [-4.08, -2.78, 30.09], [-3.31, -0.77, 29.65], [-3.78, -4.15, 29.29], [-2.39, -3.96, 28.47], [0.0, -0.53, 27.67], [-2.6, -1.09, 27.48], [-1.26, -0.73, 26.58], [-1.76, -3.9, 26.36], [-0.85, -1.97, 25.61], [-5.19, -2.88, 26.35], [-0.34, -0.34, 46.58], [-4.03, -1.04, 46.85], [-2.22, -8.87, 46.15], [-5.53, -8.84, 45.85], [-4.08, -8.99, 45.07], [1.02, -8.5, 44.59], [-1.5, -9.1, 44.12], [-6.36, -2.3, 43.41], [-3.49, -8.97, 42.92], [-2.81, -6.89, 42.57], [-6.34, -1.04, 42.39], [-4.93, -8.48, 41.19], [-2.1, -9.17, 41.19], [-0.23, -0.55, 40.73], [-4.87, -7.15, 40.27], [-3.43, -7.0, 39.55], [-4.7, -0.7, 39.07], [-7.24, -0.96, 38.58], [-5.8, -0.8, 37.86], [-2.87, -7.4, 37.4], [0.9, -8.62, 36.94], [-3.84, -9.31, 36.94], [-4.3, -6.94, 35.66], [-1.46, -7.64, 35.66], [-5.27, -8.85, 35.19], [-1.08, -8.9, 34.74], [-5.95, -2.19, 34.02], [-2.18, -9.0, 33.54], [-4.72, -9.26, 33.05], [-3.27, -9.1, 32.33], [0.92, -9.15, 31.87], [-4.78, -0.52, 31.41], [-3.21, -7.78, 31.41], [-0.5, -8.69, 30.15], [-5.28, -9.35, 30.09], [-4.65, -7.23, 29.75], [-6.74, -0.71, 29.11], [-5.22, -0.46, 28.57], [-1.48, -7.92, 27.85], [-3.88, -6.92, 27.75], [-2.6, -7.3, 26.81], [-4.71, -0.82, 26.46], [-3.36, -8.49, 25.92], [0.57, -9.17, 25.78]], "largest_force_eV_per_A": 0.052}, "notes_on_the_results": {"warnings": ["In the slab of Y₂Si₂O₇, the elements' potentials have shifted from the bulk's by amounts that differ by 0.28 eV, and their mean places its edges.", "The joined cell has rearranged, moving an atom of F in YOF by 1.4 Å, and another search could end elsewhere."]}, "run_times": ["structure search with the learned potential PET-MAD and D3 (240 atoms): 850 s on 16 vCPUs (AMD EPYC).", "r²SCAN+rVV10 potentials and edges of a bulk crystal in our DFT code, 2 runs (6 to 11 atoms): 6 to 11 s each on 16 vCPUs (AMD EPYC).", "HSE06 band edges of a bulk crystal in our DFT code, 2 runs (6 to 11 atoms): 8 to 9 s each on 16 vCPUs (AMD EPYC).", "r²SCAN+rVV10 relaxation of a slab in our DFT code, 3 runs (108 to 240 atoms): 33 to 627 s each on 16 vCPUs (AMD EPYC, Intel Xeon).", "r²SCAN+rVV10 single point of a slab in our DFT code, 3 runs (108 to 240 atoms): 33 to 281 s each on 16 vCPUs (AMD EPYC, Intel Xeon)."]}